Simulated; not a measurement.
{"material": "P6₃/mmc Hf(10-10) on P4₂/mnm Bi₂MgO₆(100)", "family": "metals on semiconductors and insulators", "design": {"substrate": "Bi2MgO6", "film": "Hf", "fit": 1}, "method": "One abrupt interface between two stoichiometric slabs in vacuum, at 0 K, with the film strained to the substrate. Indices are on the axes of each space group's standard setting. Each crystal was relaxed beforehand in r²SCAN+rVV10 in VASP. The learned potential PET-MAD ranked its faces and endings, and with D3 chose the arrangement, and but for magnetic metals and some other magnets set the film's thinning and inner displacements and each slab's far face, which DFT holds as they are. r²SCAN+rVV10 in our DFT code (PAW, 480 eV, dipole correction) relaxed up to 6 Å on each side of the interface, and the same atoms of each slab alone, for up to three pairs of endings. The values are those of the pair with the highest work of separation less the cost of its two cuts, which is the potential's less what the bare slabs gain in DFT. Band edges are those of the unstrained bulk crystals in HSE06, plus any spin–orbit shift from r²SCAN in VASP, lined up by the atoms' potentials in each slab's middle, and followed to the interface along any field there.", "check_against_measurements": {"summary": "The barriers were compared with published measurements on 249 pairs, whatever face was measured and with a pair's two barriers related by its measured gap, and were 0.45 eV off for electrons and 0.53 for holes (root mean square), with the largest misses on wide gaps. Their differences between two substrates under one metal beat predicting none, though for electrons only narrowly without the gaps of over 5 eV, but those between two metals on one substrate didn't: they were 0.44 eV off against 0.38, though 70% of those measured at 0.2 eV or more had the right sign. The works were compared with those of 62 pairs, mostly from liquid drops on ceramics or glass and then raised by 28% (the median by which the solid metals' calculated surface energies exceed their liquids' measured surface tensions), and were 0.76 J/m² too high on average, most of all on nitrides, SiC and diamond, and their differences were worse than predicting none (1.04 against 0.54 J/m²). The dipole is unchecked. Where two metals' barriers were calculated to differ by 0.65 eV or more, the measured difference was typically a third of that, so a ranking of metals is the calculation's, and may not hold in real contacts. The 25 electron barriers that were calculated at 0.6 eV or less, with 1.5 eV or more for holes, were 0.5 eV too low on average. About a fifth of the library was added after this comparison: most of its magnets, ordered alloys and semimetals, every crystal of over 24 atoms, and those with Pr, Nd or a noble gas. Eleven electron barriers with those metals, seven of them Cr's, were then 0.77 eV off, or 0.43 without Cr on BN, which was 2.2 eV too low. Three more were stopped unfinished.", "properties": {"electron barrier": {"bar": "missed, with an error in a change of substrate of 0.63 eV, against a bar of 0.40 and 1.31 for predicting no change", "least_change_taken_as_resolved": "0.65 eV"}, "hole barrier": {"bar": "missed, with an error in a change of substrate of 0.80 eV, against a bar of 0.40 and 1.71 for predicting no change", "least_change_taken_as_resolved": "0.8 eV"}}, "failed": {"a barrier's change between two metals on one substrate": "an error of 0.44 eV, against a bar of 0.40 and 0.38 for predicting no change", "work of separation": "an error in a change of 1.04 J/m², against a bar of 0.45 and 0.54 for predicting no change"}}, "known_limit": "Against measurements of liquid metals on crystals with a gap, this method's works of separation did worse than predicting no change. They are those of ideal, clean faces, and can be many times the measured ones, above all on diamond, SiC and nitrides.", "warnings": ["Spin–orbit coupling may close or invert Bi₂MgO₆'s gap, which these edges don't allow for, so they may be out by a few tenths of an eV.", "Nothing tests how far the two crystals would react in time, or whether this interface could be grown. Other faces, endings or oxygen contents can give very different values."], "caution": "Some of these results are doubtful; see the notes after them.", "substrate": {"formula": "Bi2MgO6", "space_group": "P4_2/mnm", "lattice_lengths_A": [4.826, 4.826, 9.764], "face": "(100)", "cells_in_the_ending": 1, "outer_planes_before_relaxing": "O₃, Bi₂Mg at 1.0 Å, O₃ at 1.9 Å, O₃ at 2.4 Å", "on_the_relaxed_bare_face": "each element's outermost atom lies at a depth of 0.0 Å for O, 1.1 Å for Mg and 1.1 Å for Bi", "hse06_gap_eV": 1.07, "r2scan_rvv10_gap_without_spin_orbit_coupling_eV": 0.1, "spin_orbit_coupling_included": true, "bare_ionisation_energy_eV": 8.95, "bare_electron_affinity_eV": 7.88}, "film": {"formula": "Hf", "space_group": "P6_3/mmc", "lattice_lengths_A": [3.183, 3.183, 5.022], "face": "(10-10)", "cells_in_the_ending": 1, "outer_planes_before_relaxing": "Hf, Hf at 0.9 Å, Hf at 2.8 Å", "note": "The lattice lengths are the unstrained crystal's, and the bare levels the strained film's.", "bare_work_function_eV": 3.94}, "fit": "3 cells of Hf(10-10) on 1 of Bi₂MgO₆(100), with [0001] along [010], in 47.1 Å² and 120 atoms; the film is strained by +2.3% and −3.9% in the plane and +0.0% along its normal", "values": {"electron_barrier_eV": -1.35, "hole_barrier_eV": 2.42, "work_of_separation_J_per_m2": 10.56, "shortest_distance_across_A": 1.92, "interface_dipole_eV": -2.59}, "standard_errors": {"electron_barrier_eV": 1.35, "hole_barrier_eV": 1.35, "interface_dipole_eV": 1.35}, "definitions": {"electron_barrier_eV": "The substrate's conduction edge less the Fermi level.", "hole_barrier_eV": "The Fermi level less the substrate's valence edge.", "work_of_separation_J_per_m2": "The energy to part the interface into two relaxed slabs, with the film still strained.", "shortest_distance_across_A": "The shortest distance between an atom of the substrate and one of the film.", "interface_dipole_eV": "How far joining raises the film's levels against the substrate's, from where a common vacuum level puts them.", "standard_errors": "Rough allowances for tied endings, a field in a slab, charge in r²SCAN's bands or a semimetal's gap on the k-mesh. They aren't statistical, and leave out the method's own error."}, "search": ["the learned potential PET-MAD, with D3's dispersion, relaxed 32 placings of 2 pairs of endings, and has a work of separation of 7.23 J/m² for this one", "Bi₂MgO₆ ends, before relaxing and in one cell of its face, in O₃, Bi₂Mg at 1.0 Å, O₃ at 1.9 Å, O₃ at 2.4 Å", "Hf ends, before relaxing and in one cell of its face, in Hf, Hf at 0.9 Å, Hf at 2.8 Å"], "other_endings": ["in the same DFT with Bi₂MgO₆ ending in O, O₂ at 0.5 Å, Bi₂Mg at 1.5 Å, O₃ at 2.4 Å (the cut goes through a plane of O₃, and leaves it partly filled, with O), which ranks 2.05 J/m² behind: electron barrier −1.12 eV, hole barrier 2.18 eV, dipole −1.94 eV and work of separation 8.47 J/m², with a bare ionisation energy of 8.07 eV for Bi₂MgO₆ and Hf–O nearest across (its joined cell's furthest atom, of O, moved 2.37 Å; less sure, for charge in r²SCAN's own bands, a negative barrier, states deep in a bare slab's gap, a rearranged joined cell, a rearranged bare slab and the start of a reaction or of mixing)"], "bonding": "shortest distance across 1.92 Å (Hf–O, the film's atom first); contacts within 1.17 times their covalent radii and 0.7 Å of both atoms' shortest: Hf–O 40.3 per nm² at 1.92–2.57 Å", "structure": {"cell_A": [[4.826, 0.0, 0.0], [0.0, 9.764, 0.0], [0.0, 0.0, 51.2]], "symbols": "O O O Bi Bi Mg O O O O O O Bi Bi Mg O O O O O O Bi Bi Mg O O O O O O Bi Bi Mg O O O O O O Bi Bi Mg O O O O O O Bi Bi Mg O O O O O O Bi Bi Mg O O O O O O Bi Bi Mg O O O O O O Bi Bi Mg O O O O O O Bi Bi Mg O O O Hf Hf Hf Hf Hf Hf Hf Hf Hf Hf Hf Hf Hf Hf Hf Hf Hf Hf Hf Hf Hf Hf Hf Hf Hf Hf Hf Hf Hf Hf", "substrate_atoms": 90, "positions_from_the_learned_potential_A": [[3.23, 0.0, 6.83], [3.11, 6.55, 6.86], [3.1, 3.22, 6.86], [2.49, 1.66, 7.91], [2.49, 8.11, 7.91], [2.48, 4.88, 7.89], [1.35, 3.26, 8.76], [1.35, 6.51, 8.76], [1.33, 9.76, 8.68], [3.82, 4.88, 9.41], [3.85, 8.18, 9.45], [3.85, 1.59, 9.45], [4.82, 6.51, 10.34], [4.82, 3.25, 10.34], [0.0, 0.0, 10.34], [0.95, 1.61, 11.23], [0.95, 8.16, 11.23], [0.96, 4.88, 11.28], [3.37, 9.76, 11.81], [3.35, 6.5, 11.82], [3.35, 3.26, 11.82], [2.41, 1.63, 12.75], [2.41, 8.14, 12.75], [2.41, 4.88, 12.75], [1.49, 3.27, 13.68], [1.49, 6.49, 13.68], [1.46, 0.0, 13.71], [3.87, 4.88, 14.21], [3.9, 8.15, 14.24], [3.9, 1.61, 14.24], [0.0, 6.51, 15.17], [0.0, 3.25, 15.17], [0.0, 0.0, 15.17], [0.93, 1.61, 16.09], [0.93, 8.15, 16.09], [0.95, 4.88, 16.12], [3.37, 0.0, 16.62], [3.34, 6.49, 16.65], [3.34, 3.27, 16.65], [2.41, 1.63, 17.58], [2.41, 8.14, 17.58], [2.41, 4.88, 17.58], [1.49, 3.27, 18.5], [1.49, 6.49, 18.5], [1.46, 0.0, 18.53], [3.87, 4.88, 19.04], [3.9, 8.15, 19.06], [3.9, 1.61, 19.06], [0.0, 6.51, 19.99], [0.0, 3.25, 19.99], [0.0, 0.0, 19.99], [0.93, 1.61, 20.92], [0.93, 8.15, 20.92], [0.95, 4.88, 20.95], [3.37, 0.0, 21.45], [3.34, 6.49, 21.48], [3.34, 3.27, 21.48], [2.41, 1.63, 22.4], [2.41, 8.14, 22.4], [2.41, 4.88, 22.4], [1.49, 3.27, 23.33], [1.49, 6.49, 23.33], [1.46, 0.0, 23.36], [3.87, 4.88, 23.86], [3.9, 8.15, 23.89], [3.9, 1.61, 23.89], [0.0, 6.51, 24.82], [0.0, 3.25, 24.82], [0.0, 0.0, 24.82], [0.85, 1.61, 25.88], [1.02, 8.16, 25.67], [0.99, 4.88, 25.78], [3.68, 9.59, 26.63], [3.47, 6.47, 26.45], [3.4, 3.41, 26.34], [2.41, 1.75, 27.26], [2.38, 8.06, 27.18], [2.43, 4.89, 27.27], [1.43, 3.37, 28.56], [1.37, 6.44, 28.06], [1.52, 9.48, 28.41], [3.73, 4.95, 29.03], [3.66, 8.01, 29.02], [4.0, 1.13, 29.91], [0.11, 6.56, 29.67], [4.77, 3.32, 29.93], [4.49, 9.67, 28.47], [1.89, 2.27, 31.72], [1.95, 8.73, 31.64], [1.98, 5.37, 31.84], [0.69, 5.23, 44.37], [3.1, 3.61, 43.46], [0.68, 3.61, 41.65], [3.09, 1.98, 40.74], [0.68, 5.24, 38.88], [3.1, 3.61, 38.0], [0.69, 3.65, 36.0], [3.08, 1.9, 35.22], [0.61, 5.59, 33.44], [3.01, 3.8, 32.66], [0.69, 8.49, 44.37], [3.1, 6.86, 43.46], [0.68, 6.87, 41.65], [3.09, 5.24, 40.74], [0.68, 8.49, 38.88], [3.1, 6.87, 38.0], [0.68, 6.94, 36.2], [3.1, 5.32, 35.33], [0.63, 8.76, 33.26], [3.01, 7.09, 32.31], [0.69, 1.98, 44.37], [3.1, 0.35, 43.46], [0.68, 0.36, 41.65], [3.09, 8.49, 40.74], [0.68, 1.99, 38.88], [3.1, 0.36, 38.0], [0.68, 0.4, 36.14], [3.09, 8.49, 35.19], [0.59, 2.03, 33.35], [3.08, 0.64, 31.58]], "relaxed_positions_A": [[3.23, 0.0, 6.83], [3.11, 6.55, 6.86], [3.1, 3.22, 6.86], [2.49, 1.66, 7.91], [2.49, 8.11, 7.91], [2.48, 4.88, 7.89], [1.35, 3.26, 8.76], [1.35, 6.51, 8.76], [1.33, 9.76, 8.68], [3.82, 4.88, 9.41], [3.85, 8.18, 9.45], [3.85, 1.59, 9.45], [4.82, 6.51, 10.34], [4.82, 3.25, 10.34], [0.0, 0.0, 10.34], [0.95, 1.61, 11.23], [0.95, 8.16, 11.23], [0.96, 4.88, 11.28], [3.37, 9.76, 11.81], [3.35, 6.5, 11.82], [3.35, 3.26, 11.82], [2.41, 1.63, 12.75], [2.41, 8.14, 12.75], [2.41, 4.88, 12.75], [1.49, 3.27, 13.68], [1.49, 6.49, 13.68], [1.46, 0.0, 13.71], [3.87, 4.88, 14.21], [3.9, 8.15, 14.24], [3.9, 1.61, 14.24], [0.0, 6.51, 15.17], [0.0, 3.25, 15.17], [0.0, 0.0, 15.17], [0.93, 1.61, 16.09], [0.93, 8.15, 16.09], [0.95, 4.88, 16.12], [3.37, 0.0, 16.62], [3.34, 6.49, 16.65], [3.34, 3.27, 16.65], [2.41, 1.63, 17.58], [2.41, 8.14, 17.58], [2.41, 4.88, 17.58], [1.49, 3.27, 18.5], [1.49, 6.49, 18.5], [1.46, 0.0, 18.53], [3.87, 4.88, 19.04], [3.9, 8.15, 19.06], [3.9, 1.61, 19.06], [0.0, 6.51, 19.99], [0.0, 3.25, 19.99], [0.0, 0.0, 19.99], [0.93, 1.61, 20.92], [0.93, 8.15, 20.92], [0.95, 4.88, 20.95], [3.37, 0.0, 21.45], [3.34, 6.49, 21.48], [3.34, 3.27, 21.48], [2.41, 1.63, 22.4], [2.41, 8.14, 22.4], [2.41, 4.88, 22.4], [1.49, 3.27, 23.33], [1.49, 6.49, 23.33], [1.46, 0.0, 23.36], [3.87, 4.88, 23.86], [3.9, 8.15, 23.89], [3.9, 1.61, 23.89], [0.0, 6.51, 24.82], [0.0, 3.25, 24.82], [0.0, 0.0, 24.82], [0.94, 1.54, 25.81], [1.01, 8.14, 25.78], [0.91, 4.88, 25.89], [3.59, 9.72, 27.03], [3.57, 6.59, 26.62], [3.45, 3.3, 26.48], [2.33, 1.72, 27.36], [2.21, 7.93, 27.49], [2.55, 4.95, 26.87], [2.12, 3.04, 29.94], [1.97, 5.77, 28.54], [1.38, 10.17, 29.47], [3.56, 5.36, 31.66], [3.47, 8.49, 29.87], [4.3, 0.36, 31.88], [0.06, 5.77, 29.45], [4.62, 2.77, 29.74], [4.58, 9.56, 28.73], [2.08, 1.78, 32.66], [1.13, 8.09, 31.56], [1.14, 5.35, 31.41], [-0.06, 5.21, 44.18], [2.36, 3.59, 43.27], [-0.06, 3.59, 41.46], [2.35, 1.96, 40.55], [-0.06, 5.22, 38.69], [2.35, 3.59, 37.81], [-0.07, 3.55, 35.96], [2.35, 2.01, 34.9], [0.03, 4.98, 33.17], [2.36, 3.66, 31.76], [-0.06, 8.47, 44.18], [2.36, 6.84, 43.27], [-0.06, 6.85, 41.46], [2.35, 5.22, 40.55], [-0.06, 8.47, 38.69], [2.35, 6.85, 37.81], [-0.07, 6.85, 35.83], [2.33, 5.15, 35.12], [-0.12, 8.56, 33.15], [2.36, 6.74, 32.48], [-0.06, 1.96, 44.18], [2.36, 0.33, 43.27], [-0.06, 0.34, 41.46], [2.35, 8.47, 40.55], [-0.06, 1.97, 38.69], [2.35, 0.34, 37.81], [-0.07, 0.38, 35.88], [2.36, 8.55, 35.09], [-0.0, 1.87, 33.08], [2.4, -0.18, 31.02]], "largest_force_eV_per_A": 0.039}, "notes_on_the_results": {"warnings": ["The Fermi level has reached r²SCAN's own conduction band, whose carriers hold it back, so the barriers are less sure. The edges are read just behind the relaxed atoms.", "A negative barrier's size isn't reliable, since the edges were corrected after the charge had settled, and the k-mesh misses the band's extremum. It means that there is little or no barrier, and that the other is about the gap.", "The joined cell has rearranged, moving an atom of O in Bi₂MgO₆ by 3.4 Å and an atom of Hf in Hf by 1.4 Å, and another search could end elsewhere.", "The crystals have begun to react or mix, and the values include that. These atoms have lost at least half of their shortest bonds to their own crystal, and are bonded to the other: 5 O of Bi₂MgO₆ (from Bi to Hf), 1 Bi of Bi₂MgO₆ (from O to Hf) and 1 O of Bi₂MgO₆ (from Mg to Hf)."]}, "run_times": ["structure search with the learned potential PET-MAD and D3 (120 atoms): 437 s on 16 vCPUs (Intel Xeon).", "r²SCAN+rVV10 potentials and edges of a bulk crystal in our DFT code (18 atoms): 6 s on 16 vCPUs (AMD EPYC).", "HSE06 band edges of a bulk crystal in our DFT code (18 atoms): 12 s on 16 vCPUs (AMD EPYC).", "r²SCAN+rVV10 relaxation of a slab in our DFT code, 5 runs (30 to 120 atoms): 70 to 1,309 s each on 16 vCPUs (AMD EPYC, Intel Xeon).", "r²SCAN+rVV10 single point of a slab in our DFT code, 5 runs (30 to 120 atoms): 87 to 599 s each on 16 vCPUs (AMD EPYC, Intel Xeon)."]}